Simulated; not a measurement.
{"series": "Reactions of Mo(EtCp)2 in the gas: oxidative addition", "what_changes": "the other molecule", "about": "These values are gathered from the members' own records, and the series may have further members that aren't given here. A pair of members is compared in the methods that have both. The methods disagree on it if two put it in opposite orders, each by more than any stated margin, and it's otherwise too close to tell if one is within that margin. Signs are counted likewise. A percentage is null where the mean size is within the margin. Agreement between methods doesn't show that they're right.", "quantities": [{"quantity": "the reaction's enthalpy at 298 K, in kJ/mol", "methods_and_checks": ["Single points in def2-TZVPD in PySCF, on ωB97X-D3(BJ) structures (or in a few cases ωB97X-V's) that the learned potential OrbMol-v2 proposed, with harmonic thermal terms. Each is one reaction of free molecules in the gas, which was listed by rule, and the pair may react faster in another way. Against measurements on small molecules, ωB97M-V missed three of our five marks. Its reaction enthalpies are off by 7 kJ/mol on average (8%) in 27 cases with no transition metal, which passed, and by 20 (24%) in 14 with one, which missed. Its 16 rates of abstraction are off threefold on average, which passed. Its 12 other rates are off twentyfold, and their changes between like cases by 106%, which missed. The worst are its only two of transition metals: Ti(NMe2)4 with NH3 is ten million times too slow, for no known reason, and Fe(CO)4 with H2, which changes spin, 20,000 times too fast. Its 20 activation energies are off by 7 kJ/mol (42%), which missed. In that order CCSD(T), which lacks that Ti case, is off by 6%, 16%, elevenfold, eightfold and 21%. Four more cases have no calculated rate. Nearly all the rates are of silanes and germanes, and none is of Mo, W, Ru, Rh or Ir, nor of an exchange between centres, a silylation, an addition to an oxo or a transfer of O."], "members": [{"member": "Mo(EtCp)2 + CH3CH2I → Mo(C2H5)(EtCp)2I (EtCp is ethylcyclopentadienyl, C7H9) (Mo(EtCp)2 as a triplet)", "note": "Its own record has doubts.", "ωB97M-V": -154.1, "PW6B95-D3(BJ)": -172.4, "PBE0-D3(BJ)": -155.1, "r²SCAN-D4": -159.5}, {"member": "Mo(EtCp)2 + CH3OH → MoH(CH3O)(EtCp)2 (EtCp is ethylcyclopentadienyl, C7H9) (Mo(EtCp)2 as a triplet)", "note": "Its own record has doubts.", "ωB97M-V": -98.9, "PW6B95-D3(BJ)": -109.1, "PBE0-D3(BJ)": -96.9, "r²SCAN-D4": -126.5}, {"member": "Mo(EtCp)2 + CH4 → MoH(EtCp)2(CH3) (EtCp is ethylcyclopentadienyl, C7H9) (Mo(EtCp)2 as a triplet)", "note": "Its own record has doubts.", "ωB97M-V": -10.7, "PW6B95-D3(BJ)": -17.9, "PBE0-D3(BJ)": -13.0, "r²SCAN-D4": -22.6}, {"member": "Mo(EtCp)2 + H2 → MoH2(EtCp)2 (EtCp is ethylcyclopentadienyl, C7H9) (Mo(EtCp)2 as a triplet)", "note": "Its own record has doubts.", "ωB97M-V": -106.6, "PW6B95-D3(BJ)": -111.5, "PBE0-D3(BJ)": -112.7, "r²SCAN-D4": -117.9}, {"member": "Mo(EtCp)2 + H2O → MoH(EtCp)2(OH) (EtCp is ethylcyclopentadienyl, C7H9) (Mo(EtCp)2 as a triplet)", "note": "Its own record has doubts.", "ωB97M-V": -84.8, "PW6B95-D3(BJ)": -95.6, "PBE0-D3(BJ)": -83.8, "r²SCAN-D4": -113.2}, {"member": "Mo(EtCp)2 + HCl → MoH(EtCp)2Cl (EtCp is ethylcyclopentadienyl, C7H9) (Mo(EtCp)2 as a triplet)", "note": "Its own record has doubts.", "ωB97M-V": -160.3, "PW6B95-D3(BJ)": -173.0, "PBE0-D3(BJ)": -164.5, "r²SCAN-D4": -177.4}, {"member": "Mo(EtCp)2 + HI → MoH(EtCp)2I (EtCp is ethylcyclopentadienyl, C7H9) (Mo(EtCp)2 as a triplet)", "ωB97M-V": -187.0, "PW6B95-D3(BJ)": -203.2, "PBE0-D3(BJ)": -196.3, "r²SCAN-D4": -197.3}, {"member": "Mo(EtCp)2 + N2H4 → Mo(EtCp)2(NH2)2 (EtCp is ethylcyclopentadienyl, C7H9) (Mo(EtCp)2 as a triplet)", "note": "Its own record has doubts.", "ωB97M-V": -173.6, "PW6B95-D3(BJ)": -187.8, "PBE0-D3(BJ)": -170.9, "r²SCAN-D4": -208.6}, {"member": "Mo(EtCp)2 + NH3 → MoH(EtCp)2(NH2) (EtCp is ethylcyclopentadienyl, C7H9) (Mo(EtCp)2 as a triplet)", "note": "Its own record has doubts.", "ωB97M-V": -39.1, "PW6B95-D3(BJ)": -49.7, "PBE0-D3(BJ)": -43.1, "r²SCAN-D4": -62.6}, {"member": "Mo(EtCp)2 + Si2H6 → Mo(EtCp)2(SiH3)2 (EtCp is ethylcyclopentadienyl, C7H9) (Mo(EtCp)2 as a triplet)", "note": "Its own record has doubts.", "ωB97M-V": -179.9, "PW6B95-D3(BJ)": -197.7, "PBE0-D3(BJ)": -182.9, "r²SCAN-D4": -169.3}, {"member": "Mo(EtCp)2 + SiH4 → MoH(EtCp)2(SiH3) (EtCp is ethylcyclopentadienyl, C7H9) (Mo(EtCp)2 as a triplet)", "note": "Its own record has doubts.", "ωB97M-V": -137.8, "PW6B95-D3(BJ)": -151.8, "PBE0-D3(BJ)": -149.0, "r²SCAN-D4": -144.1}], "agreement": {"margin": 4.0, "all methods": {"on_each_member's_sign": {"agree": 11, "disagree": 0}, "on_each_pair's_order": {"agree": 50, "disagree": 4, "too_close_to_tell": 1}}, "PW6B95-D3(BJ) against ωB97M-V": {"on_each_member's_sign": {"agree": 11, "disagree": 0}, "on_each_pair's_order": {"agree": 53, "disagree": 0, "too_close_to_tell": 2}, "mean_difference": -12.4, "mean_absolute_difference_as_percent_of_the_mean_size": 10.3, "mean_absolute_difference_in_changes_between_members_as_percent_of_their_mean_size": 7.3}, "PBE0-D3(BJ) against ωB97M-V": {"on_each_member's_sign": {"agree": 11, "disagree": 0}, "on_each_pair's_order": {"agree": 55, "disagree": 0}, "mean_difference": -3.22, "mean_absolute_difference_as_percent_of_the_mean_size": 3.5, "mean_absolute_difference_in_changes_between_members_as_percent_of_their_mean_size": 7.7}, "r²SCAN-D4 against ωB97M-V": {"on_each_member's_sign": {"agree": 11, "disagree": 0}, "on_each_pair's_order": {"agree": 51, "disagree": 4}, "mean_difference": -15.1, "mean_absolute_difference_as_percent_of_the_mean_size": 14.1, "mean_absolute_difference_in_changes_between_members_as_percent_of_their_mean_size": 22.1}}}, {"quantity": "the enthalpy of the fastest path's highest saddle over the free reactants at 298 K, in kJ/mol", "methods_and_checks": ["Single points in def2-TZVPD in PySCF, on ωB97X-D3(BJ) structures (or in a few cases ωB97X-V's) that the learned potential OrbMol-v2 proposed, with harmonic thermal terms. Each is one reaction of free molecules in the gas, which was listed by rule, and the pair may react faster in another way. Against measurements on small molecules, ωB97M-V missed three of our five marks. Its reaction enthalpies are off by 7 kJ/mol on average (8%) in 27 cases with no transition metal, which passed, and by 20 (24%) in 14 with one, which missed. Its 16 rates of abstraction are off threefold on average, which passed. Its 12 other rates are off twentyfold, and their changes between like cases by 106%, which missed. The worst are its only two of transition metals: Ti(NMe2)4 with NH3 is ten million times too slow, for no known reason, and Fe(CO)4 with H2, which changes spin, 20,000 times too fast. Its 20 activation energies are off by 7 kJ/mol (42%), which missed. In that order CCSD(T), which lacks that Ti case, is off by 6%, 16%, elevenfold, eightfold and 21%. Four more cases have no calculated rate. Nearly all the rates are of silanes and germanes, and none is of Mo, W, Ru, Rh or Ir, nor of an exchange between centres, a silylation, an addition to an oxo or a transfer of O."], "members": [{"member": "Mo(EtCp)2 + CH3OH → MoH(CH3O)(EtCp)2 (EtCp is ethylcyclopentadienyl, C7H9) (Mo(EtCp)2 as a triplet)", "note": "Its own record has doubts.", "ωB97M-V": 54.8, "PW6B95-D3(BJ)": 40.8, "PBE0-D3(BJ)": 48.0, "r²SCAN-D4": 26.3}, {"member": "Mo(EtCp)2 + CH4 → MoH(EtCp)2(CH3) (EtCp is ethylcyclopentadienyl, C7H9) (Mo(EtCp)2 as a triplet)", "note": "Its own record has doubts.", "ωB97M-V": 63.3, "PW6B95-D3(BJ)": 52.1, "PBE0-D3(BJ)": 54.1, "r²SCAN-D4": 51.0}, {"member": "Mo(EtCp)2 + H2O → MoH(EtCp)2(OH) (EtCp is ethylcyclopentadienyl, C7H9) (Mo(EtCp)2 as a triplet)", "note": "Its own record has doubts.", "ωB97M-V": 58.6, "PW6B95-D3(BJ)": 44.4, "PBE0-D3(BJ)": 51.9, "r²SCAN-D4": 30.6}, {"member": "Mo(EtCp)2 + HCl → MoH(EtCp)2Cl (EtCp is ethylcyclopentadienyl, C7H9) (Mo(EtCp)2 as a triplet)", "note": "Its own record has doubts.", "ωB97M-V": 6.0, "PW6B95-D3(BJ)": -5.7, "PBE0-D3(BJ)": -9.5, "r²SCAN-D4": -24.7}, {"member": "Mo(EtCp)2 + NH3 → MoH(EtCp)2(NH2) (EtCp is ethylcyclopentadienyl, C7H9) (Mo(EtCp)2 as a triplet)", "note": "Its own record has doubts.", "ωB97M-V": 74.2, "PW6B95-D3(BJ)": 59.2, "PBE0-D3(BJ)": 63.1, "r²SCAN-D4": 48.5}, {"member": "Mo(EtCp)2 + SiH4 → MoH(EtCp)2(SiH3) (EtCp is ethylcyclopentadienyl, C7H9) (Mo(EtCp)2 as a triplet)", "note": "Its own record has doubts.", "ωB97M-V": 38.5, "PW6B95-D3(BJ)": 25.7, "PBE0-D3(BJ)": 33.3, "r²SCAN-D4": 36.1}], "agreement": {"margin": 4.0, "all methods": {"on_each_member's_sign": {"agree": 5, "disagree": 1}, "on_each_pair's_order": {"agree": 10, "disagree": 2, "too_close_to_tell": 3}}, "PW6B95-D3(BJ) against ωB97M-V": {"on_each_member's_sign": {"agree": 5, "disagree": 1}, "on_each_pair's_order": {"agree": 14, "disagree": 0, "too_close_to_tell": 1}, "mean_difference": -13.2, "mean_absolute_difference_as_percent_of_the_mean_size": 26.7, "mean_absolute_difference_in_changes_between_members_as_percent_of_their_mean_size": 6.6}, "PBE0-D3(BJ) against ωB97M-V": {"on_each_member's_sign": {"agree": 5, "disagree": 1}, "on_each_pair's_order": {"agree": 13, "disagree": 0, "too_close_to_tell": 2}, "mean_difference": -9.08, "mean_absolute_difference_as_percent_of_the_mean_size": 18.4, "mean_absolute_difference_in_changes_between_members_as_percent_of_their_mean_size": 16.0}, "r²SCAN-D4 against ωB97M-V": {"on_each_member's_sign": {"agree": 5, "disagree": 1}, "on_each_pair's_order": {"agree": 11, "disagree": 2, "too_close_to_tell": 2}, "mean_difference": -21.3, "mean_absolute_difference_as_percent_of_the_mean_size": 43.2, "mean_absolute_difference_in_changes_between_members_as_percent_of_their_mean_size": 45.9}}}]}